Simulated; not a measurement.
{"formula": "Zr3Cu6Ga5", "space_group": "Immm", "property": "plasma frequency and Fermi velocity", "method": {"name": "r²SCAN", "program": "The DFT code and BoltzTraP2 26.3.1", "known_error": "In our tests on 28 metals, its plasma frequencies missed the measured ones by 13% in the median and were mostly too high, most of all in the magnets Fe and FeSn, at 1.7 and 2.6 times the measured."}, "notes": ["BoltzTraP2 interpolated the bands from 9371 irreducible k-points. The sums over the Fermi surface are at 300 K, without spin–orbit coupling. The plasma frequency is Drude's, unscreened. All electrons are taken to have one mean free path λ, which isn't calculated. Correlations that make electrons heavier are left out."], "structure": {"cell": {"a": 4.048, "b": 8.731, "c": 11.89}, "sites": [["Zr", "2a", 0, 0, 0], ["Zr", "4i", 0, 0, 0.3005], ["Cu", "4h", 0, 0.1825, 0.5], ["Cu", "8l", 0, 0.2806, 0.1356], ["Ga", "2d", 0.5, 0, 0.5], ["Ga", "8l", 0, 0.3594, 0.3409]], "relaxed_in": "r²SCAN", "starting_structure": "a guess, made by putting other elements into another crystal's structure, and relaxing or resizing it with learned potentials"}, "values": {"plasma_frequency_eV": 3.23, "rms_fermi_velocity_1e5_m_per_s": 3.97, "resistivity_times_mean_free_path_1e-16_ohm_m2": 20.8, "lowest_plasma_frequency_eV": 2.43, "highest_plasma_frequency_eV": 4.07, "resistivity_times_mean_free_path_along_best_axis_1e-16_ohm_m2": 12.9, "resistivity_times_mean_free_path_along_worst_axis_1e-16_ohm_m2": 34.5}, "ground_state": {"method": "r²SCAN", "program": "dft", "energy_above_hull_meV_per_atom": 8, "magnetic_order": "none"}, "notes_on_the_results": {"notes": ["The plasma frequency is 4.07 eV along a, 2.96 along b and 2.43 along c, with a root mean square of 3.23. On their own k-mesh, these sums have 0.38 states per eV and atom at the Fermi level.", "The resistivity times λ is 12.9 × 10⁻¹⁶ Ω m² along a, 26.3 along b and 34.5 along c, with a harmonic mean of 20.8."]}, "run_times": {"this_property": ["r²SCAN single point with band energies, 24 runs (14 atoms, 288 k-points): from 17 s (bands at 76 k-points) to 1.9 min (bands at 937 k-points) on 16 vCPUs (Intel Xeon), summing to 30 min.", "BoltzTraP2, band interpolation and Boltzmann transport, 4 runs (14 atoms, 7 bands): from 3 s (76 irreducible k-points) to 8 s (1,151 irreducible k-points) on 4 vCPUs (Intel Xeon), summing to 19 s.", "BoltzTraP2, band interpolation and Boltzmann transport, 2 runs (14 atoms, 7 bands): 49 s (3,278 irreducible k-points) and 4.8 min (9,371 irreducible k-points) on 32 vCPUs.", "Together these used 11 vCPU-hours."]}}